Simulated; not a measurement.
{"property": "nucleation of a metal on a surface: a small cluster, flat against heaped", "metal": "Sb", "atoms": 2, "substrate": "W(110)", "series": ["Sb clusters on W(110), by the number of atoms", "Clusters of 2 atoms on W(110), by the metal", "Clusters of 2 Sb atoms, by the substrate"], "slab": "The slab was cut from the bulk crystal, and its lowest 48 atoms are held. Its cell has 96 atoms.", "method": "Plane-wave PAW DFT, with a dipole correction, a 3×3 k-mesh and 0.15 eV of Gaussian smearing, from which the energies are extrapolated to none. r²SCAN+rVV10 (cutoff 450 eV) chose the structures. RPBE (420 eV) and PBEsol (420 eV) relaxed those again wherever they give a value, with no wider search. Each of these has its own lattice constant. In the DFT code each final energy had a search for lower electronic states with collinear spins, which doesn't try every magnetic order. There is no spin–orbit, zero-point or thermal term, and no vibrations were calculated. The free atom is in each method's lowest state, which needn't be the real atom's.", "search": "The learned potentials PET-MAD-S v1.6.0 and PET-OMat-S v1.0.0 (with D3) relaxed 200 random, grown and altered starts, and any that split or came within 4.3 Å of its periodic image was dropped. r²SCAN+rVV10 at 450 eV on a 2×2 k-mesh shifted off Γ began to relax 7 of their low structures, and went on with 5, of which 2 had the full settings. A potential also chose some of the relaxations' steps, but every structure here ends on DFT's own forces (at most 0.06 eV/Å, or 0.08 in the other relaxed methods).", "definitions": "A cluster is heaped if an atom sits on top of others, or stands over 1.2 Å above one and clearly further from the slab, so an upright one counts. Any other is called flat, and can be tilted, puckered or even three-dimensional. Either may be a saddle. One under which a bond of the slab has parted counts apart, as reacted. Reactions, alloying and defects weren't searched for. But for their difference, the energies are of the lower of flat and heaped, and a positive binding is a gain.", "known_errors": "This method missed our own marks against measurements. In r²SCAN+rVV10, dimers' binding on metals had a median error of 47% (0.09 eV; always guessing the measured median gives 34%), too strong in 6 of 14, with the right sign in 10 of 11 changes over 0.1 eV. Lone atoms' binding, nearly all on metals, had a median error of 26% (0.53 eV; always guessing the measured median gives 15%), too strong in 21 of 26, with the right sign in 48 of 62 changes over 0.1 eV. Whether the flat cluster of six is the lower gave the observed wetting in 50 of 59 pairs, and wrongly said 'wets' in 9 and 'does not wet' in 0, while guessing that metals alone are wetted gets 50. No nitride, silica or passivated face was among these. A search of twice the effort from another seed, on 25 random pairs of this sort, ended over 0.1 eV lower for 8 of 129 structures and as much higher for 1 (by at most 1.2 eV, or 11% of that one's binding against free atoms). It found 6 forms that the first hadn't, and missed 3. With a denser mesh (and a metal one layer thicker) or a wider sheet, the binding per atom of 12 clusters of four against free atoms moved by at most 0.09 eV (2%). Heaped less flat moved by at most 0.11 eV (10% of its mean size), but for one case whose new search missed the lowest heap, by 2.0 eV.", "energies_eV": {"binding per atom, against lone adatoms": {"r²SCAN+rVV10": -0.12, "RPBE": -0.11, "PBEsol": -0.09}, "binding of the last atom, against a lone adatom": {"r²SCAN+rVV10": -0.23, "RPBE": -0.22, "PBEsol": -0.18}, "binding per atom, against free atoms": {"r²SCAN+rVV10": 4.82, "RPBE": 4.06, "PBEsol": 4.96}}, "agreement_on_the_sign": {"binding per atom, against lone adatoms": "all 3 methods agree"}, "forms_not_found": {"heaped": "Of the heaped structures that r²SCAN+rVV10 followed, 3 became flat."}, "structures_in_r²SCAN+rVV10": {"surface_cell_ang": [[10.95, -7.74], [7.3, 10.33]], "flat": {"shape": "a line", "raised_atoms": 0, "distances_between_neighbours_ang": [3.12], "each_atom's_nearest_in_the_slab_ang": ["W 2.70, W 2.81, W 3.02", "W 2.70, W 2.81, W 3.02"], "heights_over_the_clean_slab's_highest_atom_but_H_ang": [2.23, 2.23], "largest_move_of_a_slab_atom_but_H_ang": 0.11, "bader_charge_e": -0.52, "atoms'_Hirshfeld_moments_muB": [0.0, 0.0], "moment_of_the_cell_muB": 0.0, "work_function_eV": 4.86, "binding_within_the_cluster_lifted_off_and_frozen_eV": 1.66, "binding_of_that_frozen_cluster_to_the_slab_eV": 7.97, "distance_to_its_periodic_image_ang": 11.0, "atoms_from_its_middle_ang": ["Sb -0.50 1.48 0.00", "Sb 0.50 -1.48 0.00"], "nearest_slab_atoms_ang": ["W 0.51 2.65 -2.22", "W -0.51 -2.65 -2.22", "W -1.42 -0.07 -2.15", "W 1.42 0.07 -2.15", "W 2.29 -2.57 -2.18", "W -2.29 2.57 -2.18"]}}, "lone_adatom": {"binding_against_the_free_atom_eV": {"r²SCAN+rVV10": 4.93, "RPBE": 4.17, "PBEsol": 5.05}, "in_r²SCAN+rVV10": {"each_atom's_nearest_in_the_slab_ang": ["W 2.71, W 2.71, W 3.06, W 3.06"], "heights_over_the_clean_slab's_highest_atom_but_H_ang": [2.16], "largest_move_of_a_slab_atom_but_H_ang": 0.09, "bader_charge_e": -0.35, "atoms'_Hirshfeld_moments_muB": [0.0], "moment_of_the_cell_muB": 0.0, "work_function_eV": 4.94}}, "free_atom's_unpaired_electrons": {"r²SCAN+rVV10": 3.0, "RPBE": 3.0, "PBEsol": 3.0}, "clean_slab_in_r²SCAN+rVV10": {"work_function_eV": 4.98}, "run_times": ["search for a cluster's structures on the learned potential PET-MAD-S v1.6.0, 2 runs (97 to 98 atoms): 115 to 439 s each on 8 vCPUs (AMD EPYC).", "search for a cluster's structures on the learned potential PET-OMat-S v1.0.0, 2 runs (97 to 98 atoms): 97 to 230 s each on 8 vCPUs (AMD EPYC).", "r²SCAN+rVV10 points of a first look at a cluster (first steps chosen on PET-MAD-S v1.6.0, corrected to them), in the DFT code, 4 runs (97 to 98 atoms): 240 to 321 s each on 8 vCPUs (AMD EPYC 9755).", "r²SCAN+rVV10 points of a first look at a cluster (first steps chosen on PET-OMat-S v1.0.0, corrected to them), in the DFT code, 4 runs (98 atoms): 278 to 436 s each on 8 vCPUs (AMD EPYC 9755).", "r²SCAN+rVV10 points that relax a cluster (first steps chosen on PET-MAD-S v1.6.0, corrected to them), in the DFT code (98 atoms): 1,048 s on 8 vCPUs (AMD EPYC 9755).", "r²SCAN+rVV10 points that relax a cluster (first steps chosen on PET-OMat-S v1.0.0, corrected to them), in the DFT code, 2 runs (98 atoms): 720 to 1,363 s each on 8 vCPUs (AMD EPYC).", "r²SCAN+rVV10 points that relax a cluster, with the search for lower states (first steps chosen on PET-MAD-S v1.6.0, corrected to them), in the DFT code, 3 runs (97 to 98 atoms): 749 to 998 s each on 32 vCPUs (AMD EPYC 9755, Intel Xeon).", "RPBE points that relax a cluster, with the search for lower states (first steps chosen on PET-MAD-S v1.6.0, corrected to them), in the DFT code, 2 runs (97 to 98 atoms): 357 to 407 s each on 32 vCPUs (AMD EPYC 9755).", "PBEsol points that relax a cluster, with the search for lower states (first steps chosen on PET-MAD-S v1.6.0, corrected to them), in the DFT code, 2 runs (97 to 98 atoms): 164 to 299 s each on 32 vCPUs (AMD EPYC, AMD EPYC 9755).", "r²SCAN+rVV10 single points of a cluster lifted off its slab, with the search for lower states, in the DFT code (2 atoms): 55 s on 8 vCPUs (AMD EPYC 9755).", "r²SCAN+rVV10 relaxation of a bulk metal in the DFT code (1 atoms): 9 s on 8 vCPUs (AMD EPYC).", "r²SCAN+rVV10 relaxation of a clean slab (96 atoms): 824 s on 16 vCPUs (AMD EPYC).", "test of whether clusters break a slab's bonds, on the learned potential PET-MAD-S v1.6.0 (100 atoms): 110 s on 4 vCPUs (AMD EPYC).", "test of whether clusters break a slab's bonds, on the learned potential PET-OMat-S v1.0.0 (100 atoms): 89 s on 4 vCPUs (AMD EPYC).", "RPBE relaxation of a bulk metal in the DFT code (1 atoms): 7 s on 8 vCPUs (AMD EPYC).", "RPBE relaxation of a clean slab, 2 runs (96 atoms): 51 to 426 s each on 16 vCPUs (AMD EPYC).", "PBEsol relaxation of a bulk metal in the DFT code (1 atoms): 8 s on 8 vCPUs (AMD EPYC).", "PBEsol relaxation of a clean slab, 2 runs (96 atoms): 50 to 368 s each on 16 vCPUs (AMD EPYC).", "r²SCAN+rVV10 single point of a clean slab, with the search for lower states, in the DFT code (96 atoms): 764 s on 16 vCPUs (AMD EPYC).", "r²SCAN+rVV10 states of a free atom in the DFT code (1 atoms): 40 s on 8 vCPUs (AMD EPYC).", "RPBE single point of a clean slab, with the search for lower states, in the DFT code (96 atoms): 435 s on 16 vCPUs (AMD EPYC).", "RPBE states of a free atom in the DFT code (1 atoms): 14 s on 8 vCPUs (AMD EPYC).", "PBEsol single point of a clean slab, with the search for lower states, in the DFT code (96 atoms): 374 s on 16 vCPUs (AMD EPYC).", "PBEsol states of a free atom in the DFT code (1 atoms): 12 s on 8 vCPUs (AMD EPYC)."]}